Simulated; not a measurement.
{"formula": "Ac4SiS3", "space_group": "I4/mmm", "property": "orbital make-up of the electronic states", "method": {"name": "r²SCAN+rVV10, with Löwdin's projections of the states", "program": "our DFT code", "known_error": "In our tests on 61 crystals, our DFT code and VASP agreed within 0.05 eV on a centre and 1 point on a share nine times in ten, but another choice of orbitals often changes a share by 10 to 60% of itself, and typically moves a centre by 0.1 eV, or by 0.3 for an early metal's d and 0.7 for a metal's p."}, "notes": ["Our DFT code projects the states on free atoms' orbitals, made orthogonal by Löwdin's method, and our own script averages over energy, so counts and shares are approximate.", "A shell's centre is the mean energy of the middle 80% of its filled states, over all its element's atoms, and its marks are the means around their 10% and 90% points. Its count includes its share of the bonds, so a formally empty shell has one too.", "Energies are from the Fermi level, and states are counted down to −12 eV, or −17 for Ac 6d, Si 3p and S 3p. A shell may have gaps between its marks, so its centre is a mean and needn't be a level. Weight in a distant band can pull a mark far out, and the centre too.", "Densities of states are of both spins, and are converged to about 5%, except beside narrow peaks and in dips. Those at the Fermi level are averaged over about 0.1 eV, so beside a steep edge they take in its tail.", "The rest of the states lies in shells that aren't named, such as most elements' outer s, or in no orbital, as between the atoms. Most metals' empty p shells aren't projected on, so their neighbours' counts and shares take in part of that weight.", "The d shell of Ac is wide enough to take in part of the neighbours' states, so its weight in the filled states and at the Fermi level can be too high.", "The f shell of Ac is empty in the free atom, so its count is mixed in from other states, and its weight in the filled states and at the Fermi level depends much on the projection.", "The values leave out spin–orbit coupling."], "values": {"filled_shells": {"Ac 6d": {"electrons_per_atom": 2.1, "centre_eV": null, "lower_mark_eV": null, "upper_mark_eV": -0.5}, "Ac 5f": {"electrons_per_atom": 0.3, "centre_eV": -3.34, "lower_mark_eV": -5.6, "upper_mark_eV": -0.5}, "Si 3p": {"electrons_per_atom": 3.0, "centre_eV": -1.73, "lower_mark_eV": -6.2, "upper_mark_eV": -0.9}, "S 3p": {"electrons_per_atom": 4.5, "centre_eV": -4.49, "lower_mark_eV": -5.5, "upper_mark_eV": -3.9}}, "states_at_the_fermi_level_per_eV_per_atom": 0.37, "mean_states_per_eV_per_atom_in_ranges_from_the_fermi_level": {"−1.5 to 0 eV": 0.34, "−0.3 to 0 eV": 0.34, "0 to 0.3 eV": 0.4, "0 to 1.5 eV": 0.52}, "shares_at_the_fermi_level_percent": {"Ac 6d": 70, "Ac 5f": 13, "Si 3p": 8, "S 3p": 4, "the rest": 4}, "states_at_the_fermi_level_per_eV_per_atom_of_its_element": {"Ac 6d": 0.51, "Ac 5f": 0.095, "Si 3p": 0.24, "S 3p": 0.04}}, "structure": {"cell": {"a": 6.191, "c": 12.416}, "sites": [["Ac", "4c", 0, 0.5, 0], ["Ac", "4e", 0, 0, 0.2493], ["Si", "2a", 0, 0, 0], ["S", "2b", 0, 0, 0.5], ["S", "4d", 0, 0.5, 0.25]], "relaxed_in": "r²SCAN+rVV10", "starting_structure": "a guess, made by putting other elements into another crystal's structure, and relaxing or resizing it with learned potentials"}, "ground_state": {"method": "r²SCAN+rVV10", "program": "our DFT code", "energy_above_hull_meV_per_atom": 0, "magnetic_order": "none"}, "notes_on_the_results": {"notes": ["Part of Ac 6d lies far down, among the s bands, which pull its lower mark down to −11.4 eV, and can pull its centre too, which comes out at −3.51 eV, so neither is given as a value.", "Within 1.5 eV of the Fermi level the density of states, per eV and atom and averaged over about 0.1 eV, is highest (0.64) at the lower end of that range. Within 1.5 eV of the Fermi level it is lowest (0.15) at −0.95 eV."]}, "run_times": {"this_property": ["Our DFT code, r²SCAN+rVV10 single point with density of states (8 atoms, 7×7×7 k-mesh, 12×12×12 k-mesh for the density of states): 57 s on 16 vCPUs (Intel Xeon)."]}}